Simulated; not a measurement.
{"material": "Fd-3m LaRh₂(100) on P-4m2 AlInP₂(100) [zincblende (110)]", "family": "metals on semiconductors and insulators", "design": {"substrate": "AlInP2", "film": "LaRh2", "fit": 1}, "method": "One abrupt interface between two stoichiometric slabs in vacuum, at 0 K, with the film strained to the substrate. Indices are on the axes of each space group's standard setting. Each crystal was relaxed beforehand in r²SCAN+rVV10 in VASP. The learned potential PET-MAD ranked its faces and endings, and with D3 chose the arrangement, and but for magnetic metals and some other magnets set the film's thinning and inner displacements and each slab's far face, which DFT holds as they are. r²SCAN+rVV10 in our DFT code (PAW, 480 eV, dipole correction) relaxed up to 6 Å on each side of the interface, and the same atoms of each slab alone, for up to three pairs of endings. The values are those of the pair with the highest work of separation less the cost of its two cuts, which is the potential's less what the bare slabs gain in DFT. Band edges are those of the unstrained bulk crystals in HSE06, plus any spin–orbit shift from r²SCAN in VASP, lined up by the atoms' potentials in each slab's middle, and followed to the interface along any field there.", "check_against_measurements": {"summary": "The barriers were compared with published measurements on 249 pairs, whatever face was measured and with a pair's two barriers related by its measured gap, and were 0.45 eV off for electrons and 0.53 for holes (root mean square), with the largest misses on wide gaps. Their differences between two substrates under one metal beat predicting none, though for electrons only narrowly without the gaps of over 5 eV, but those between two metals on one substrate didn't: they were 0.44 eV off against 0.38, though 70% of those measured at 0.2 eV or more had the right sign. The works were compared with those of 62 pairs, mostly from liquid drops on ceramics or glass and then raised by 28% (the median by which the solid metals' calculated surface energies exceed their liquids' measured surface tensions), and were 0.76 J/m² too high on average, most of all on nitrides, SiC and diamond, and their differences were worse than predicting none (1.04 against 0.54 J/m²). The dipole is unchecked. Where two metals' barriers were calculated to differ by 0.65 eV or more, the measured difference was typically a third of that, so a ranking of metals is the calculation's, and may not hold in real contacts. The 25 electron barriers that were calculated at 0.6 eV or less, with 1.5 eV or more for holes, were 0.5 eV too low on average. About a fifth of the library was added after this comparison: most of its magnets, ordered alloys and semimetals, every crystal of over 24 atoms, and those with Pr, Nd or a noble gas. Eleven electron barriers with those metals, seven of them Cr's, were then 0.77 eV off, or 0.43 without Cr on BN, which was 2.2 eV too low. Three more were stopped unfinished.", "properties": {"electron barrier": {"bar": "missed, with an error in a change of substrate of 0.63 eV, against a bar of 0.40 and 1.31 for predicting no change", "least_change_taken_as_resolved": "0.65 eV"}, "hole barrier": {"bar": "missed, with an error in a change of substrate of 0.80 eV, against a bar of 0.40 and 1.71 for predicting no change", "least_change_taken_as_resolved": "0.8 eV"}}, "failed": {"a barrier's change between two metals on one substrate": "an error of 0.44 eV, against a bar of 0.40 and 0.38 for predicting no change", "work of separation": "an error in a change of 1.04 J/m², against a bar of 0.45 and 0.54 for predicting no change"}}, "known_limit": "Against measurements of liquid metals on crystals with a gap, this method's works of separation did worse than predicting no change. They are those of ideal, clean faces, and can be many times the measured ones, above all on diamond, SiC and nitrides.", "warnings": ["Under this face, AlInP₂'s ordered cell has planes with unlike shares of In and Al, where a random alloy's are alike. So its bare levels and the values belong to this ordering and ending, and needn't be the alloy's.", "AlInP₂ is a small ordered cell, which stands for a crystal whose mixed atoms are usually disordered. Its gap and band edges may differ from a random one's by a few tenths of an eV.", "Nothing tests how far the two crystals would react in time, or whether this interface could be grown. Other faces, endings or oxygen contents can give very different values."], "caution": "Some of these results are doubtful; see the notes after them.", "substrate": {"formula": "AlInP2", "space_group": "P-4m2", "lattice_lengths_A": [4.0, 4.0, 5.688], "face": "(100)", "cells_in_the_ending": 1, "outer_planes_before_relaxing": "AlP, InP at 2.0 Å", "on_the_relaxed_bare_face": "each element's outermost atom lies at a depth of 0.0 Å for P, 0.7 Å for Al and 2.1 Å for In", "hse06_gap_eV": 2.19, "r2scan_rvv10_gap_without_spin_orbit_coupling_eV": 1.84, "spin_orbit_coupling_included": true, "bare_ionisation_energy_eV": 5.96, "bare_electron_affinity_eV": 3.77}, "film": {"formula": "LaRh2", "space_group": "Fd-3m", "lattice_lengths_A": [7.628, 7.628, 7.628], "face": "(100)", "cells_in_the_ending": 1, "outer_planes_before_relaxing": "Rh₂, La at 1.0 Å, Rh₂ at 1.9 Å, La at 2.9 Å", "on_the_relaxed_bare_face": "each element's outermost atom lies at a depth of 0.0 Å for Rh and 0.3 Å for La", "note": "The lattice lengths are the unstrained crystal's, and the bare levels the strained film's.", "bare_work_function_eV": 3.91}, "fit": "3 cells of LaRh₂(100) on 4 of AlInP₂(100), with [001] along [010], in 91.0 Å² and 143 atoms; the film is strained by +4.9% and −0.6% in the plane and −2.6% along its normal", "values": {"electron_barrier_eV": 1.3, "hole_barrier_eV": 0.88, "work_of_separation_J_per_m2": 2.49, "shortest_distance_across_A": 2.26, "interface_dipole_eV": -1.16}, "standard_errors": {}, "definitions": {"electron_barrier_eV": "The substrate's conduction edge less the Fermi level.", "hole_barrier_eV": "The Fermi level less the substrate's valence edge.", "work_of_separation_J_per_m2": "The energy to part the interface into two relaxed slabs, with the film still strained.", "shortest_distance_across_A": "The shortest distance between an atom of the substrate and one of the film.", "interface_dipole_eV": "How far joining raises the film's levels against the substrate's, from where a common vacuum level puts them."}, "search": ["the learned potential PET-MAD, with D3's dispersion, relaxed 64 placings of 6 pairs of endings, and has a work of separation of 2.52 J/m² for this one", "AlInP₂ ends, before relaxing and in one cell of its face, in AlP, InP at 2.0 Å", "LaRh₂ ends, before relaxing and in one cell of its face, in Rh₂, La at 1.0 Å, Rh₂ at 1.9 Å, La at 2.9 Å", "AlInP₂'s indices are on its ordered cell's axes, and its (100) is the (110) face of its parent zincblende"], "other_endings": ["in the same DFT with LaRh₂ ending in Rh, La at 1.0 Å, Rh₂ at 1.9 Å, La at 2.9 Å (the cut goes through a plane of Rh₂, and leaves it partly filled, with Rh), which ranks 0.19 J/m² behind: electron barrier 0.87 eV, hole barrier 1.32 eV, dipole −1.46 eV and work of separation 2.39 J/m², with a bare work function of 3.18 eV for LaRh₂ and Rh–P nearest across (its joined cell's furthest atom, of Rh, moved 2.68 Å; less sure, for a rearranged joined cell, a rearranged bare slab and the start of a reaction or of mixing)", "in the same DFT with LaRh₂ ending in La, Rh₂ at 1.0 Å, La at 1.9 Å, Rh₂ at 2.9 Å, which ranks 0.27 J/m² behind: electron barrier 0.81 eV, hole barrier 1.37 eV, dipole −1.93 eV and work of separation 2.15 J/m², with a bare work function of 2.66 eV for LaRh₂ and Rh–P nearest across (its joined cell's furthest atom, of Al, moved 1.97 Å; less sure, for a rearranged joined cell)"], "bonding": "shortest distance across 2.26 Å (Rh–P, the film's atom first); contacts within 1.17 times their covalent radii and 0.7 Å of both atoms' shortest: Rh–P 11.0 per nm² at 2.26–2.43 Å, Rh–Al 12.1 per nm² at 2.43–2.97 Å, La–P 2.2 per nm² at 2.78–2.86 Å, Rh–In 2.2 per nm² at 2.83–2.86 Å, La–Al 2.2 per nm² at 3.06–3.22 Å", "structure": {"cell_A": [[-7.999, 0.0, 0.0], [-4.0, -11.376, 0.0], [0.0, 0.0, 44.8]], "symbols": "In P Al P In P Al P In P Al P In P Al P In P Al P In P Al P In P Al P In P Al P In P Al P In P Al P In P Al P In P Al P In P Al P In P Al P In P Al P In P Al P In P Al P In P Al P In P Al P In P Al P La Rh Rh La Rh Rh La Rh Rh La Rh Rh La Rh Rh La Rh Rh La Rh Rh La Rh Rh La Rh Rh La Rh Rh La Rh Rh La Rh Rh La Rh Rh La Rh Rh La Rh Rh La Rh Rh La Rh Rh La Rh Rh La Rh Rh La Rh Rh La Rh Rh", "substrate_atoms": 80, "positions_from_the_learned_potential_A": [[-8.01, -6.11, 7.37], [-6.0, -1.75, 6.79], [-6.0, -2.87, 8.87], [-8.0, -4.16, 8.92], [-8.0, -5.71, 10.96], [-6.0, -1.58, 10.92], [-6.0, -2.84, 12.93], [-8.0, -4.14, 12.93], [-8.0, -5.69, 14.93], [-6.0, -1.55, 14.93], [-6.0, -2.84, 16.93], [-8.0, -4.14, 16.93], [-8.0, -5.69, 18.93], [-6.0, -1.55, 18.93], [-5.98, -2.85, 20.88], [-8.01, -4.15, 20.94], [-8.07, -5.9, 22.81], [-5.75, -1.14, 22.5], [-5.73, -2.59, 24.21], [-7.26, -4.24, 24.57], [-4.01, -6.11, 7.37], [-2.0, -1.75, 6.79], [-2.0, -2.87, 8.87], [-4.0, -4.16, 8.92], [-4.0, -5.71, 10.96], [-2.0, -1.58, 10.92], [-2.0, -2.84, 12.93], [-4.0, -4.14, 12.93], [-4.0, -5.69, 14.93], [-2.0, -1.55, 14.93], [-2.0, -2.84, 16.93], [-4.0, -4.14, 16.93], [-4.0, -5.69, 18.93], [-2.0, -1.55, 18.93], [-2.04, -2.89, 20.92], [-4.03, -4.18, 21.01], [-4.22, -5.54, 23.22], [-2.02, -1.72, 22.98], [-1.15, -2.62, 25.05], [-2.79, -4.27, 25.75], [-4.01, -0.42, 7.37], [-6.0, -7.44, 6.79], [-6.0, -8.56, 8.87], [-8.0, -9.85, 8.92], [-4.0, -0.02, 10.96], [-6.0, -7.27, 10.92], [-6.0, -8.53, 12.93], [-8.0, -9.83, 12.93], [-4.0, 0.0, 14.93], [-6.0, -7.24, 14.93], [-6.0, -8.53, 16.93], [-8.0, -9.83, 16.93], [-4.0, 0.0, 18.93], [-6.0, -7.24, 18.93], [-5.98, -8.49, 20.96], [-7.93, -9.81, 21.01], [-7.64, -11.03, 23.29], [-6.03, -7.32, 23.04], [-5.64, -7.49, 25.55], [-9.12, -10.2, 25.57], [-8.01, -0.42, 7.37], [-10.0, -7.44, 6.79], [-10.0, -8.56, 8.87], [-4.0, -9.85, 8.92], [-8.0, -0.02, 10.96], [-10.0, -7.27, 10.92], [-10.0, -8.53, 12.93], [-4.0, -9.83, 12.93], [0.0, 0.0, 14.93], [-10.0, -7.24, 14.93], [-10.0, -8.53, 16.93], [-4.0, -9.83, 16.93], [0.0, 0.0, 18.93], [-10.0, -7.24, 18.93], [-10.0, -8.58, 20.87], [-4.01, -9.82, 20.89], [-0.06, -0.13, 22.77], [-10.23, -7.18, 22.74], [-10.8, -8.49, 24.58], [-4.75, -10.1, 24.78], [-7.99, -1.6, 38.01], [-8.97, -4.54, 37.18], [-2.99, -2.42, 37.19], [-5.98, -3.48, 36.2], [-0.96, -2.56, 35.45], [-3.01, -4.4, 35.45], [-7.98, -5.38, 34.43], [-0.99, -0.65, 33.56], [-6.97, -2.51, 33.57], [-1.98, -3.47, 32.62], [-8.97, -6.31, 31.7], [-6.98, -4.42, 31.69], [-8.0, -1.62, 30.71], [-9.03, -4.44, 29.81], [-3.02, -2.55, 29.82], [-5.92, -3.54, 28.83], [-1.13, -2.51, 27.92], [-3.06, -4.42, 27.98], [-8.08, -5.43, 26.98], [-0.86, -0.46, 26.28], [-7.01, -2.55, 26.28], [-3.99, -5.39, 38.01], [-4.97, -8.33, 37.18], [-6.99, -6.21, 37.19], [-9.98, -7.28, 36.2], [-4.96, -6.35, 35.45], [-7.01, -8.19, 35.45], [-3.98, -9.17, 34.43], [-4.99, -4.44, 33.56], [-2.97, -6.31, 33.57], [-5.98, -7.26, 32.62], [-4.97, -10.11, 31.7], [-2.98, -8.21, 31.69], [-4.04, -5.36, 30.84], [-4.98, -8.17, 29.87], [-6.98, -6.33, 29.82], [-9.98, -7.17, 28.99], [-5.06, -6.34, 27.88], [-6.89, -8.21, 27.91], [-3.74, -9.31, 27.39], [-5.04, -4.46, 25.61], [-3.2, -6.51, 26.01], [-7.99, -9.19, 38.01], [-4.97, -0.75, 37.18], [-10.99, -10.0, 37.19], [-5.98, -11.07, 36.2], [-8.96, -10.14, 35.45], [-7.01, -0.61, 35.45], [-3.98, -1.58, 34.43], [-8.99, -8.24, 33.56], [-6.97, -10.1, 33.57], [-9.98, -11.06, 32.62], [-4.97, -2.52, 31.7], [-2.98, -0.63, 31.69], [-7.96, -9.14, 30.78], [-4.91, -0.66, 29.81], [-10.88, -10.15, 29.93], [-6.07, -11.06, 28.88], [-8.88, -10.25, 27.88], [-6.95, -0.8, 28.14], [-3.94, -1.5, 26.76], [-9.01, -8.06, 26.28], [-6.84, -9.9, 25.77]], "relaxed_positions_A": [[-8.01, -6.11, 7.37], [-6.0, -1.75, 6.79], [-6.0, -2.87, 8.87], [-8.0, -4.16, 8.92], [-8.0, -5.71, 10.96], [-6.0, -1.58, 10.92], [-6.0, -2.84, 12.93], [-8.0, -4.14, 12.93], [-8.0, -5.69, 14.93], [-6.0, -1.55, 14.93], [-6.0, -2.84, 16.93], [-8.0, -4.14, 16.93], [-8.0, -5.69, 18.93], [-6.0, -1.55, 18.93], [-5.96, -2.85, 20.89], [-8.0, -4.14, 20.94], [-8.04, -5.9, 22.79], [-5.73, -1.17, 22.56], [-5.75, -2.6, 24.29], [-7.26, -4.29, 24.64], [-4.01, -6.11, 7.37], [-2.0, -1.75, 6.79], [-2.0, -2.87, 8.87], [-4.0, -4.16, 8.92], [-4.0, -5.71, 10.96], [-2.0, -1.58, 10.92], [-2.0, -2.84, 12.93], [-4.0, -4.14, 12.93], [-4.0, -5.69, 14.93], [-2.0, -1.55, 14.93], [-2.0, -2.84, 16.93], [-4.0, -4.14, 16.93], [-4.0, -5.69, 18.93], [-2.0, -1.55, 18.93], [-2.04, -2.9, 20.91], [-4.02, -4.2, 21.02], [-4.16, -5.53, 23.26], [-1.98, -1.71, 22.96], [-1.21, -2.61, 25.07], [-2.83, -4.27, 25.74], [-4.01, -0.42, 7.37], [-6.0, -7.44, 6.79], [-6.0, -8.56, 8.87], [-8.0, -9.85, 8.92], [-4.0, -0.02, 10.96], [-6.0, -7.27, 10.92], [-6.0, -8.53, 12.93], [-8.0, -9.83, 12.93], [-4.0, 0.0, 14.93], [-6.0, -7.24, 14.93], [-6.0, -8.53, 16.93], [-8.0, -9.83, 16.93], [-4.0, 0.0, 18.93], [-6.0, -7.24, 18.93], [-5.97, -8.49, 20.96], [-7.92, -9.83, 21.02], [-7.62, -11.07, 23.3], [-5.99, -7.31, 23.03], [-5.68, -7.46, 25.56], [-9.07, -10.17, 25.58], [-8.01, -0.42, 7.37], [-10.0, -7.44, 6.79], [-10.0, -8.56, 8.87], [-4.0, -9.85, 8.92], [-8.0, -0.02, 10.96], [-10.0, -7.27, 10.92], [-10.0, -8.53, 12.93], [-4.0, -9.83, 12.93], [0.0, 0.0, 14.93], [-10.0, -7.24, 14.93], [-10.0, -8.53, 16.93], [-4.0, -9.83, 16.93], [0.0, 0.0, 18.93], [-10.0, -7.24, 18.93], [-9.97, -8.59, 20.87], [-4.0, -9.82, 20.89], [-0.02, -0.12, 22.77], [-10.2, -7.19, 22.73], [-10.8, -8.43, 24.62], [-4.69, -10.12, 24.81], [-8.02, -1.6, 38.06], [-9.0, -4.54, 37.23], [-3.02, -2.42, 37.24], [-6.01, -3.48, 36.25], [-0.99, -2.56, 35.49], [-3.04, -4.4, 35.49], [-8.01, -5.38, 34.48], [-1.02, -0.65, 33.6], [-7.0, -2.52, 33.61], [-2.01, -3.47, 32.67], [-9.0, -6.32, 31.74], [-7.01, -4.42, 31.74], [-7.99, -1.62, 30.76], [-9.06, -4.44, 29.87], [-3.04, -2.57, 29.89], [-5.93, -3.57, 28.89], [-1.15, -2.47, 28.03], [-3.06, -4.39, 28.0], [-8.16, -5.4, 27.03], [-0.9, -0.47, 26.34], [-7.09, -2.53, 26.31], [-4.02, -5.4, 38.06], [-5.0, -8.34, 37.23], [-7.02, -6.21, 37.24], [-10.01, -7.28, 36.25], [-4.99, -6.35, 35.49], [-7.04, -8.19, 35.49], [-4.01, -9.17, 34.48], [-5.02, -4.45, 33.6], [-3.0, -6.31, 33.61], [-6.01, -7.27, 32.67], [-5.0, -10.11, 31.74], [-3.01, -8.21, 31.74], [-4.05, -5.39, 30.86], [-5.01, -8.17, 29.91], [-7.02, -6.33, 29.87], [-10.02, -7.18, 29.0], [-5.12, -6.38, 27.93], [-6.89, -8.23, 27.97], [-3.77, -9.3, 27.38], [-5.09, -4.46, 25.72], [-3.27, -6.5, 26.06], [-8.02, -9.19, 38.06], [-5.0, -0.75, 37.23], [-11.02, -10.0, 37.24], [-6.01, -11.07, 36.25], [-8.99, -10.14, 35.49], [-7.04, -0.61, 35.49], [-4.01, -1.59, 34.48], [-9.02, -8.24, 33.6], [-7.0, -10.1, 33.61], [-10.01, -11.06, 32.67], [-5.0, -2.52, 31.74], [-3.01, -0.63, 31.74], [-7.99, -9.13, 30.82], [-4.92, -0.67, 29.84], [-10.88, -10.13, 29.95], [-6.08, -11.03, 28.96], [-8.92, -10.25, 27.9], [-6.96, -0.79, 28.17], [-3.93, -1.49, 26.83], [-9.01, -8.02, 26.32], [-6.82, -9.87, 25.77]], "largest_force_eV_per_A": 0.031}, "notes_on_the_results": {"warnings": ["The joined cell has rearranged, moving an atom of P in AlInP₂ by 1.4 Å, and another search could end elsewhere."]}, "run_times": ["structure search with the learned potential PET-MAD and D3 (143 atoms): 390 s on 16 vCPUs (AMD EPYC).", "r²SCAN+rVV10 potentials and edges of a bulk crystal in our DFT code (4 atoms): 5 s on 16 vCPUs (AMD EPYC).", "HSE06 band edges of a bulk crystal in our DFT code (4 atoms): 7 s on 16 vCPUs (AMD EPYC).", "r²SCAN+rVV10 relaxation of a slab in our DFT code, 7 runs (63 to 143 atoms): 82 to 660 s each on 16 vCPUs (AMD EPYC, Intel Xeon).", "r²SCAN+rVV10 single point of a slab in our DFT code, 3 runs (143 atoms): 210 to 310 s each on 60 vCPUs (Intel Xeon).", "r²SCAN+rVV10 single point of a slab in our DFT code, 4 runs (63 to 80 atoms): 60 to 198 s each on 16 vCPUs (AMD EPYC, Intel Xeon)."]}